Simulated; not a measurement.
{"property": "how strain changes a point defect's energies", "host": "β-Si3N4", "formula": "Si3N4", "defect": "Ge on a site of Si paired with P on a site of Si", "symbol": "Ge_Si–P_Si", "method": "Plane-wave PAW DFT, in a supercell of 168 sites with one k-point away from Γ, Gaussian smearing of 0.01 eV and no symmetry, at 0 K and without vibrations, dispersion or spin–orbit coupling. Each charge starts from its own lowest site, structure and spin, which a search of many sites, rebonded shapes and random moves had found in r²SCAN and HSE06, without strain and with an older build. HSE06 relaxed the atoms to 0.005 eV/Å without strain, and to 0.01 at each strain of the series. DD-r²SCAN and r²SCAN each moved the atoms again, without strain. Each method has its own lattice and elastic constants, and its cutoff's middle is 510 eV in HSE06, 570 eV in DD-r²SCAN and 570 eV in r²SCAN. DD-r²SCAN is a dielectric-dependent global hybrid on r²SCAN, whose 24.8% of exact exchange is the inverse of r²SCAN's optical permittivity. Each relaxed cell was searched for lower electronic states. A strained one starts from the unstrained structure and magnetic order, so another form may come lower under strain. Dipoles come from the stress less the perfect supercell's, averaged over the defect's own symmetry. Charged formation energies have Kumagai and Oba's correction, with r²SCAN's static permittivity and its slope in the strain. Their dipoles take the band edge's own slope, in place of the program's estimated offset.", "known_error": "Against measurements, and as a share of their mean size, HSE06 missed the volumes of 12 dopants in Si, Ge, GaAs and diamond by 20% on average, the pressure shifts of 16 levels in Si, Ge, GaAs and InP by 19%, and the traceless dipoles of 6 defects in Si and diamond by 26%, with every clear sign right. Most of those levels' shifts are largely the band's own. No other host was checked, and so no oxide or nitride.", "definitions": "Strain and stress are positive in tension. The conventional cell's a lies along x and its b in the plane of x and y, and tensors are listed as xx, yy, zz, yz, xz and xy. The elastic dipole is minus the formation energy's slope in the strain, with the atoms' chemical potentials fixed. The relaxation volume is that energy's slope in the pressure, where 1 Å³ is 6.24 meV/GPa. It's the crystal's change of volume at a fixed number of sites. An atom's listed neighbours are only its nearest, and may leave out bonds that are over about a tenth longer. A charged defect's values depend on where its electrons go, and have the Fermi level tied to the valence band's top unless they name the conduction band. Where a strain splits either edge, dipoles and slopes take its mean, while the series takes the highest valence state and the lowest conduction one. Under biaxial strain the crystal is a film on the named plane with a free face, and under uniaxial stress a bar along the named direction with free sides, both by linear elasticity. Slopes are for the printed orientation under each equivalent plane or direction. The series takes at each sign the one that lowers the energy most, as if the defect could turn. Each charge is oriented and turned by itself, so the difference of two charges' printed slopes needn't be a level's. The values hold only for the printed form and its copies under the host's symmetry. Any form on an unlike site or along an unlike bond wasn't strained, though it can lie close in energy and have slopes of the other sign.", "notes": ["By the search it can also take the charge -5 and -3, at which it wasn't strained."], "host_crystal": {"space_group": "P6_3/m", "a_b_c_Å": {"HSE06": [7.598, 7.598, 2.903], "DD-r²SCAN": [7.566, 7.566, 2.892], "r²SCAN": [7.605, 7.605, 2.906]}, "volume_per_atom_Å3": {"HSE06": 10.36, "DD-r²SCAN": 10.24, "r²SCAN": 10.4}, "bulk_modulus_GPa": {"HSE06": 257, "DD-r²SCAN": 269, "r²SCAN": 254}, "elastic_constants_in_HSE06_GPa": {"C11": 439, "C12": 199, "C13": 116, "C33": 571, "C44": 109, "C66": 120}, "band_gap_eV": {"HSE06": 5.78, "DD-r²SCAN": 7.01, "r²SCAN": 4.99}, "gap_under_pressure_meV_per_GPa": {"HSE06": 13.8, "DD-r²SCAN": 14.1, "r²SCAN": 14.4}, "dipole_to_add_per_unit_charge_for_the_conduction_band_in_HSE06_eV": [-4.3, -4.3, 21.1, 0.0, 0.0, 0.0]}, "states": [{"charge": 1, "net_spin_μB": 0, "structure_in_HSE06": {"point_group_within_0.1_Å": "1", "in_words": "One P has 4 N at 1.64 to 1.66 Å, and lies on a site of Si, which in the perfect crystal has 4 neighbours at a mean 1.73 Å. One Ge has 4 N at 1.80 to 1.87 Å, and lies on a site of Si, which in the perfect crystal has 4 neighbours at a mean 1.73 Å.", "nearest_atoms_Å": ["Ge 1.13 0.78 0.72", "P -1.13 -0.78 -0.72", "N -0.38 -0.32 0.66", "N -1.32 -2.42 -0.73", "N -2.64 -0.10 -0.72", "N -0.34 -0.29 -2.09", "N 1.06 1.76 -0.79", "N 2.55 -0.34 0.73", "N 1.04 1.74 2.25"]}, "Bader_charges_and_volumes_in_HSE06": "P +3.60 e and 3.5 Å³; Ge +2.26 e and 7.9 Å³; the perfect host's N -2.39 e and 15.7 Å³; the perfect host's Si +3.19 e and 3.2 Å³", "elastic_dipole_eV": {"HSE06": [1.5, 2.7, 0.2, 0.1, 0.2, -0.5], "DD-r²SCAN": [1.4, 2.7, 0.0, 0.1, 0.2, -0.6], "r²SCAN": [1.6, 2.9, 0.4, 0.1, 0.2, -0.5]}, "relaxation_volume_Å3": {"HSE06": 0.9, "DD-r²SCAN": 0.8, "r²SCAN": 1.1}, "relaxation_volume_with_the_Fermi_level_at_the_conduction_band_Å3": {"HSE06": 3.2, "DD-r²SCAN": 3.1, "r²SCAN": 3.4}, "slopes_of_the_formation_energy": {"meV_per_%_of_biaxial_strain": {"(0 0 1)": {"HSE06": -42, "DD-r²SCAN": -41, "r²SCAN": -43}}, "meV_per_%_of_strain_under_uniaxial_stress": {"[1 0 0]": {"HSE06": -3, "DD-r²SCAN": -2, "r²SCAN": -3}, "[1 1 0]": {"HSE06": -10, "DD-r²SCAN": -9, "r²SCAN": -11}, "[0 1 0]": {"HSE06": -23, "DD-r²SCAN": -24, "r²SCAN": -24}}}}, {"charge": -1, "net_spin_μB": 0, "structure_in_HSE06": {"point_group_within_0.1_Å": "1", "in_words": "One P lies between the sites, with 3 N at 1.72 to 1.76 Å. One Ge has 4 N at 1.81 to 1.86 Å, and lies on a site of Si, which in the perfect crystal has 4 neighbours at a mean 1.73 Å. A site of Si, which in the perfect crystal has 4 neighbours at a mean 1.73 Å, is empty, with 4 N at 1.70 to 1.82 Å from its middle.", "nearest_atoms_Å": ["P 0.81 0.51 -0.96", "Ge -0.40 -0.26 1.87", "N 0.63 -0.56 0.40", "N -0.59 1.51 -0.92", "N 0.59 -0.55 -2.34", "N -2.06 -0.96 1.99", "N -2.08 -0.97 -0.90", "N -0.62 1.55 1.97", "N 0.47 -0.71 3.45"]}, "Bader_charges_and_volumes_in_HSE06": "P +2.08 e and 11.9 Å³; Ge +2.27 e and 8.0 Å³", "elastic_dipole_eV": {"HSE06": [15.3, 11.3, 1.1, -0.1, -0.7, -2.6], "DD-r²SCAN": [15.6, 11.7, 0.7, -0.1, -0.7, -3.0], "r²SCAN": [15.7, 11.5, 1.2, -0.1, -0.7, -2.9]}, "relaxation_volume_Å3": {"HSE06": 6.0, "DD-r²SCAN": 5.7, "r²SCAN": 6.2}, "relaxation_volume_with_the_Fermi_level_at_the_conduction_band_Å3": {"HSE06": 3.7, "DD-r²SCAN": 3.5, "r²SCAN": 3.9}, "slopes_of_the_formation_energy": {"meV_per_%_of_biaxial_strain": {"(0 0 1)": {"HSE06": -262, "DD-r²SCAN": -270, "r²SCAN": -267}}, "meV_per_%_of_strain_under_uniaxial_stress": {"[1 0 0]": {"HSE06": -104, "DD-r²SCAN": -106, "r²SCAN": -106}, "[1 1 0]": {"HSE06": -30, "DD-r²SCAN": -27, "r²SCAN": -27}, "[0 1 0]": {"HSE06": -93, "DD-r²SCAN": -100, "r²SCAN": -98}}}}], "levels": [{"transition": "(+1/-1)", "notes": ["These charges' lowest forms are different centres, on unlike sites, along unlike axes or with their parts exchanged. So this level and its shifts hold only if the defect can move from one to the other."], "above_the_valence_band_eV": {"HSE06": 3.97, "DD-r²SCAN": 4.59, "r²SCAN": 3.27}, "growth_of_its_distance_from_the_valence_band_meV_per_GPa": {"HSE06": 16, "DD-r²SCAN": 15, "r²SCAN": 16}, "growth_of_its_distance_from_the_conduction_band_meV_per_GPa": {"HSE06": -2, "DD-r²SCAN": -1, "r²SCAN": -2}}], "agreement_of_the_methods": "Each of the defect's volumes and slopes has 3 methods. Of the 12 that aren't close to zero, they agree on every sign, and their range is a median 7% of the largest size. They agree on the order of the charges' volumes.", "series_in_HSE06": {"hydrostatic_pressure": {"volume_change_%": [-1.5, 0.0, 1.5], "pressure_GPa": [3.96, 0.0, -3.74], "band_gap_eV": [5.837, 5.784, 5.731], "charge_+1": {"change_in_formation_energy_meV": [24, 0, -23], "the_same_at_the_conduction_band_meV": [77, 0, -76], "mean_distance_from_P_to_its_4_nearest_N_Å": [1.644, 1.651, 1.658], "mean_distance_from_Ge_to_its_4_nearest_N_Å": [1.814, 1.823, 1.831]}, "charge_-1": {"change_in_formation_energy_meV": [138, 0, -148], "mean_distance_from_P_to_its_3_nearest_N_Å": [1.733, 1.74, 1.747], "mean_distance_from_Ge_to_its_4_nearest_N_Å": [1.821, 1.83, 1.838]}, "(+1/-1)_between_different_centres_above_the_valence_band_eV": [4.022, 3.965, 3.903]}, "biaxial_strain_on_(0 0 1)": {"strain_%": [-2.0, -1.0, 0.0, 1.0, 2.0], "stress_GPa": [-12.24, -6.02, 0.0, 5.8, 11.34], "volume_change_per_unit_strain": 1.59, "band_gap_eV": [5.433, 5.61, 5.784, 5.918, 5.763], "rise_of_the_valence_top_beyond_its_mean_slope_meV": [2, 1, 0, 1, 4], "charge_+1": {"change_in_formation_energy_meV": [86, 43, 0, -42, -82], "the_same_at_the_conduction_band_meV": [-265, -131, 0, 92, -103], "mean_distance_from_P_to_its_4_nearest_N_Å": [1.637, 1.644, 1.651, 1.658, 1.665], "mean_distance_from_Ge_to_its_4_nearest_N_Å": [1.804, 1.813, 1.823, 1.832, 1.842]}, "charge_-1": {"change_in_formation_energy_meV": [471, 249, 0, -275, -576], "mean_distance_from_P_to_its_3_nearest_N_Å": [1.727, 1.734, 1.74, 1.746, 1.752], "mean_distance_from_Ge_to_its_4_nearest_N_Å": [1.812, 1.821, 1.83, 1.839, 1.849]}, "(+1/-1)_between_different_centres_above_the_valence_band_eV": [4.158, 4.068, 3.965, 3.849, 3.718]}, "uniaxial_stress_along_[1 0 0]_unless_another_is_named": {"strain_%": [-1.0, 0.0, 1.0], "stress_GPa": [-3.38, 0.0, 3.43], "volume_change_per_unit_strain": 0.46, "band_gap_eV": [5.732, 5.784, 5.831], "charge_+1": {"direction": ["[1 0 0]", null, "[0 1 0]"], "change_in_formation_energy_meV": [4, 0, -21], "the_same_at_the_conduction_band_meV": [-48, 0, 26], "mean_distance_from_P_to_its_4_nearest_N_Å": [1.648, 1.651, 1.653], "mean_distance_from_Ge_to_its_4_nearest_N_Å": [1.821, 1.823, 1.826]}, "charge_-1": {"direction": ["[1 1 0]", null, "[1 0 0]"], "change_in_formation_energy_meV": [24, 0, -111], "mean_distance_from_P_to_its_3_nearest_N_Å": [1.741, 1.74, 1.74], "mean_distance_from_Ge_to_its_4_nearest_N_Å": [1.827, 1.83, 1.833]}, "(+1/-1)_between_different_centres_above_the_valence_band_eV": [3.975, 3.965, 3.92]}}, "run_times": ["HSE06 relaxation and search for lower states of the perfect supercell, in the DFT code (168 atoms): 25 s on one H200.", "HSE06 relaxation and search for lower states, in the DFT code, 2 runs (168 atoms): 25 s each on one H100.", "HSE06 relaxations and searches for lower states under strain of the perfect supercell, in the DFT code, 4 runs (168 atoms): 36 to 72 s each on one H200.", "HSE06 relaxations and searches for lower states under strain, in the DFT code, 2 runs (168 atoms): 144 to 145 s each on one H100.", "HSE06 relaxations and searches for lower states under strain of the perfect supercell, in the DFT code (168 atoms): 38 s on one H100.", "DD-r²SCAN relaxation and search for lower states of the perfect supercell, in the DFT code (168 atoms): 33 s on one H100.", "DD-r²SCAN relaxation and search for lower states, in the DFT code, 2 runs (168 atoms): 32 to 34 s each on one H100.", "r²SCAN relaxation and search for lower states of the perfect supercell, in the DFT code (168 atoms): 95 s on 8 vCPUs (AMD EPYC).", "r²SCAN relaxation and search for lower states, in the DFT code, 2 runs (168 atoms): 120 to 123 s each on 8 vCPUs (AMD EPYC 9755)."]}